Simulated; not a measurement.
{"series": "Defects between the sites in wurtzite GaN, at the charge +1", "what_changes": "the guest", "about": "These values are gathered from the members' own records, and the series may have further members that aren't given here. A pair of members is compared in the methods that have both. The methods disagree on it if two put it in opposite orders, each by more than any stated margin, and it's otherwise too close to tell if one is within that margin. Signs are counted likewise. A percentage is null where the mean size is within the margin. Agreement between methods doesn't show that they're right.", "quantities": [{"quantity": "the relaxation volume with the Fermi level tied to the conduction band's edge, in Å³", "methods_and_checks": ["Plane-wave PAW DFT, from supercells' stresses, with each method on its own lattice. Against measurements, and as a share of their mean size, HSE06 missed the volumes of 12 dopants in Si, Ge, GaAs and diamond by 20% on average, the pressure shifts of 16 levels in Si, Ge, GaAs and InP by 19%, and the traceless dipoles of 6 defects in Si and diamond by 26%, with every clear sign right. Most of those levels' shifts are largely the band's own. No other host was checked, and so no oxide or nitride."], "members": [{"member": "an interstitial Ag", "HSE06": 25.6, "DD-r²SCAN": 25.1, "r²SCAN": 25.6}, {"member": "an interstitial Au", "HSE06": 29.3, "DD-r²SCAN": 28.8, "r²SCAN": 29.4}, {"member": "an interstitial Co", "HSE06": 15.8, "DD-r²SCAN": 15.6, "r²SCAN": 15.9}, {"member": "an interstitial Cu", "HSE06": 17.0, "DD-r²SCAN": 16.6, "r²SCAN": 17.0}, {"member": "an interstitial F", "HSE06": 17.7, "DD-r²SCAN": 17.2, "r²SCAN": 17.5}, {"member": "an interstitial Fe", "HSE06": 17.6, "DD-r²SCAN": 17.4, "r²SCAN": 17.8, "HSEsol": 16.8}, {"member": "an interstitial Ga", "HSE06": 25.7, "DD-r²SCAN": 25.1, "r²SCAN": 25.9}, {"member": "an interstitial H", "HSE06": 13.1, "DD-r²SCAN": 12.8, "r²SCAN": 12.8}, {"member": "an interstitial Ir", "HSE06": 28.3, "DD-r²SCAN": 27.9, "r²SCAN": 28.4}, {"member": "an interstitial Li", "HSE06": 11.1, "DD-r²SCAN": 10.9, "r²SCAN": 11.0}, {"member": "an interstitial Mo", "HSE06": 23.4, "DD-r²SCAN": 23.4, "r²SCAN": 24.5}, {"member": "an interstitial N", "HSE06": 19.1, "DD-r²SCAN": 18.7, "r²SCAN": 18.8}, {"member": "an interstitial Ni", "HSE06": 17.3, "DD-r²SCAN": 17.0, "r²SCAN": 17.9}, {"member": "an interstitial O", "note": "The search met a lower arrangement of the same atoms, as another defect or with the host rebuilt, so this one is only metastable."}, {"member": "an interstitial Pt", "HSE06": 29.2, "DD-r²SCAN": 28.2, "r²SCAN": 29.2}, {"member": "an interstitial Rh", "HSE06": 22.7, "DD-r²SCAN": 22.5, "r²SCAN": 23.0}]}]}